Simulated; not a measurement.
{"material": "Pnma Bi₂S₃(100) on Immm RbO(011)", "family": "junctions of semiconductors and insulators", "design": {"substrate": "RbO", "film": "Bi2S3", "fit": 1}, "method": "One abrupt interface between two stoichiometric slabs in vacuum, at 0 K, with the film strained to the substrate. Indices are on the axes of each space group's standard setting. Each crystal was relaxed beforehand in r²SCAN+rVV10 in VASP. The learned potential PET-MAD ranked its faces and endings, and with D3 chose the arrangement, and but for magnetic metals and some other magnets set the film's thinning and inner displacements and each slab's far face, which DFT holds as they are. r²SCAN+rVV10 in our DFT code (PAW, 480 eV, dipole correction) relaxed up to 6 Å on each side of the interface, and the same atoms of each slab alone, for up to three pairs of endings. The values are those of the pair with the highest work of separation less the cost of its two cuts, which is the potential's less what the bare slabs gain in DFT. Band edges are those of the unstrained bulk crystals in HSE06, plus any spin–orbit shift, lined up by the atoms' potentials in each slab's middle, and followed to the interface along any field there. The spin–orbit shifts of Bi₂S₃ are HSE06's own, on that build. They're how far the whole zone's edges move, against the mean potential, when the coupling is turned on. The spin–orbit shifts of RbO are from r²SCAN in VASP.", "check_against_measurements": {"summary": "The valence offsets were compared with published measurements on 103 pairs, whatever face was measured, and the conduction offsets on 40, many of them derived from measured gaps. They were 0.91 and 0.93 eV off (root mean square). Half of the valence offsets were within 0.38 eV, but 19 missed by over 1 eV, and the worst by 3.9 eV. Sorted afterwards, those with a face that is said to be made neutral by a partly filled plane, or with a warning of a field, did no better than predicting no change, and those with a gap of over 6 eV were about 1.2 eV off. The work and the dipole are unchecked. About a fifth of the library was added after this comparison: most of its magnets, ordered alloys and semimetals, every crystal of over 24 atoms, and those with Pr, Nd or a noble gas.", "properties": {"valence offset": {"bar": "missed, with a mean error in a change of 0.92 eV, against a bar of 0.35 and 1.76 for predicting no change", "least_change_taken_as_resolved": "0.95 eV"}, "conduction offset": {"bar": "missed, with a mean error in a change of 0.70 eV, against a bar of 0.35 and 1.42 for predicting no change", "least_change_taken_as_resolved": "0.95 eV"}}}, "known_limit": "Our DFT code often warns that a k-mesh, which is shifted off Γ, lacks the crystal's symmetry. For 107 bulk crystals with that warning, the HSE06 gaps were within 0.1 eV of VASP's. Its effect on the slabs is untested.", "warnings": ["Nothing tests how far the two crystals would react in time, or whether this interface could be grown. Other faces, endings or oxygen contents can give very different values."], "caution": "Some of these results are doubtful; see the notes after them.", "substrate": {"formula": "RbO", "space_group": "Immm", "lattice_lengths_A": [4.14, 5.951, 7.025], "face": "(011)", "cells_in_the_ending": 1, "outer_planes_before_relaxing": "Rb, O at 0.5 Å, O at 1.7 Å, Rb at 2.2 Å", "on_the_relaxed_bare_face": "each element's outermost atom lies at a depth of 0.0 Å for Rb and 0.6 Å for O", "hse06_gap_eV": 3.49, "r2scan_rvv10_gap_without_spin_orbit_coupling_eV": 2.21, "spin_orbit_coupling_included": true, "bare_ionisation_energy_eV": 2.63, "bare_electron_affinity_eV": -0.86}, "film": {"formula": "Bi2S3", "space_group": "Pnma", "lattice_lengths_A": [11.379, 3.986, 11.102], "face": "(100)", "cells_in_the_ending": 1, "outer_planes_before_relaxing": "S, Bi at 0.6 Å, S at 1.0 Å, S at 1.9 Å", "on_the_relaxed_bare_face": "each element's outermost atom lies at a depth of 0.0 Å for S and 0.8 Å for Bi", "note": "The lattice lengths are the unstrained crystal's, and the bare levels the strained film's.", "hse06_gap_eV": 1.47, "r2scan_rvv10_gap_without_spin_orbit_coupling_eV": 1.64, "spin_orbit_coupling_included": true, "bare_ionisation_energy_eV": 6.17, "bare_electron_affinity_eV": 4.7}, "fit": "3 cells of Bi₂S₃(100) on 7 of RbO(011), with [011] along [5-11], in 133.4 Å² and 232 atoms; the film is strained by +4.7% and −4.0% in the plane and +0.3% along its normal", "values": {"valence_offset_eV": -1.16, "conduction_offset_eV": -3.18, "work_of_separation_J_per_m2": 0.31, "shortest_distance_across_A": 3.23, "interface_dipole_eV": 2.39, "alignment": "staggered (type II), with the lower conduction edge in Bi₂S₃ and the higher valence edge in RbO"}, "standard_errors": {}, "definitions": {"valence_offset_eV": "The film's valence edge less the substrate's.", "conduction_offset_eV": "The film's conduction edge less the substrate's.", "work_of_separation_J_per_m2": "The energy to part the interface into two relaxed slabs, with the film still strained.", "shortest_distance_across_A": "The shortest distance between an atom of the substrate and one of the film.", "interface_dipole_eV": "How far joining raises the film's levels against the substrate's, from where a common vacuum level puts them."}, "search": ["the learned potential PET-MAD, with D3's dispersion, relaxed 32 placings, and has a work of separation of 0.52 J/m² for this one", "RbO ends, before relaxing and in one cell of its face, in Rb, O at 0.5 Å, O at 1.7 Å, Rb at 2.2 Å", "Bi₂S₃ ends, before relaxing and in one cell of its face, in S, Bi at 0.6 Å, S at 1.0 Å, S at 1.9 Å"], "other_endings": [], "bonding": "shortest distance across 3.23 Å (S–Rb, the film's atom first); contacts within 1.17 times their covalent radii and 0.7 Å of both atoms' shortest: S–Rb 6.7 per nm² at 3.23–3.74 Å, Bi–Rb 2.2 per nm² at 3.70–4.09 Å", "structure": {"cell_A": [[-10.35, 4.603, 0.0], [-8.28, -9.207, 0.0], [0.0, 0.0, 56.0]], "symbols": "Rb O O Rb Rb O O Rb Rb O O Rb Rb O O Rb Rb O O Rb Rb O O Rb Rb O O Rb Rb O O Rb Rb O O Rb Rb O O Rb Rb O O Rb Rb O O Rb Rb O O Rb Rb O O Rb Rb O O Rb Rb O O Rb Rb O O Rb Rb O O Rb Rb O O Rb Rb O O Rb Rb O O Rb Rb O O Rb Rb O O Rb Rb O O Rb Rb O O Rb Rb O O Rb Rb O O Rb Rb O O Rb S Bi S S Bi Bi S S Bi S S Bi S S Bi Bi S S Bi S S Bi S S Bi Bi S S Bi S S Bi S S Bi Bi S S Bi S S Bi S S Bi Bi S S Bi S S Bi S S Bi Bi S S Bi S S Bi S S Bi Bi S S Bi S S Bi S S Bi Bi S S Bi S S Bi S S Bi Bi S S Bi S S Bi S S Bi Bi S S Bi S S Bi S S Bi Bi S S Bi S S Bi S S Bi Bi S S Bi S", "substrate_atoms": 112, "positions_from_the_learned_potential_A": [[-14.5, -2.98, 7.6], [-14.51, -0.15, 8.15], [-12.44, -3.76, 9.3], [-12.43, -0.96, 9.84], [-12.42, -3.7, 12.16], [-12.42, -0.9, 12.7], [-14.49, -4.52, 13.86], [-14.49, -1.73, 14.39], [-14.49, -4.45, 16.7], [-14.49, -1.66, 17.24], [-14.49, -0.68, 18.4], [-12.42, -2.46, 18.97], [-14.54, -0.61, 21.36], [-12.42, -2.42, 21.81], [-12.42, -1.41, 22.9], [-14.46, -3.25, 23.49], [-10.36, -2.98, 7.6], [-10.37, -0.15, 8.15], [-8.3, -3.76, 9.3], [-8.29, -0.96, 9.84], [-8.28, -3.7, 12.16], [-8.28, -0.9, 12.7], [-10.35, -4.52, 13.86], [-10.35, -1.73, 14.39], [-10.35, -4.45, 16.7], [-10.35, -1.66, 17.24], [-10.35, -0.68, 18.4], [-8.27, -2.47, 18.95], [-10.34, -0.65, 21.3], [-8.2, -2.5, 21.72], [-8.21, -1.46, 22.77], [-10.24, -3.18, 23.67], [-12.43, 1.63, 7.6], [-2.09, -0.15, 8.15], [-10.37, 0.84, 9.3], [-10.36, 3.65, 9.84], [-10.35, 0.91, 12.16], [-10.35, 3.7, 12.7], [-12.42, 0.08, 13.86], [-2.07, -1.73, 14.39], [-12.42, 0.15, 16.7], [-2.07, -1.66, 17.24], [-2.07, -0.68, 18.4], [-10.35, 2.13, 18.98], [-2.08, -0.63, 21.41], [-10.4, 2.13, 21.84], [-10.35, 3.08, 23.0], [-12.4, 1.37, 23.74], [-6.22, -2.98, 7.6], [-6.23, -0.15, 8.15], [-4.16, -3.76, 9.3], [-4.15, -0.96, 9.84], [-4.14, -3.7, 12.16], [-4.14, -0.9, 12.7], [-6.21, -4.52, 13.86], [-6.21, -1.73, 14.39], [-6.21, -4.45, 16.7], [-6.21, -1.66, 17.24], [-6.21, -0.68, 18.4], [-4.12, -2.47, 18.98], [-6.1, -0.65, 21.29], [-4.12, -2.5, 21.88], [-4.12, -1.5, 22.98], [-6.25, -3.11, 23.84], [-8.29, 1.63, 7.6], [-16.58, -4.75, 8.15], [-6.23, 0.84, 9.3], [-14.5, -5.56, 9.84], [-6.21, 0.91, 12.16], [-14.49, -5.5, 12.7], [-8.28, 0.08, 13.86], [-8.28, 2.88, 14.39], [-8.28, 0.15, 16.7], [-8.28, 2.95, 17.24], [-16.56, -5.28, 18.4], [-6.21, 2.14, 18.94], [-16.66, -5.22, 21.31], [-6.19, 2.17, 21.68], [-14.5, -5.99, 22.74], [-8.21, 1.28, 23.43], [-4.15, 1.63, 7.6], [-12.44, -4.75, 8.15], [-2.09, 0.84, 9.3], [-10.36, -5.56, 9.84], [-2.07, 0.91, 12.16], [-10.35, -5.5, 12.7], [-4.14, 0.08, 13.86], [-12.42, -6.33, 14.39], [-4.14, 0.15, 16.7], [-12.42, -6.26, 17.24], [-12.42, -5.28, 18.4], [-10.34, -7.08, 18.98], [-12.35, -5.22, 21.3], [-10.33, -7.09, 21.85], [-10.33, -6.06, 22.91], [-4.22, 1.54, 23.78], [-8.29, -7.58, 7.6], [-8.3, -4.75, 8.15], [-16.58, -3.76, 9.3], [-6.22, -5.56, 9.84], [-16.56, -3.7, 12.16], [-6.21, -5.5, 12.7], [-8.28, -9.13, 13.86], [-8.28, -6.33, 14.39], [-8.28, -9.06, 16.7], [-8.28, -6.26, 17.24], [-8.28, -5.28, 18.4], [-16.55, -2.47, 18.98], [-8.26, -5.25, 21.34], [-16.61, -2.48, 21.84], [-6.23, -6.12, 22.98], [-8.33, -7.74, 23.83], [-4.84, -3.44, 48.4], [-4.61, -0.84, 47.63], [-11.75, 0.67, 47.44], [-10.09, -4.16, 46.41], [-14.02, -0.09, 46.24], [-10.14, -1.12, 45.65], [-3.85, -1.5, 45.29], [-12.49, -1.84, 44.46], [-9.22, -4.88, 44.05], [-9.13, -2.19, 43.41], [-14.37, 0.12, 42.57], [-11.72, 0.49, 41.96], [-4.56, -1.07, 41.51], [-11.87, -2.28, 40.69], [-5.0, -3.41, 40.28], [-9.02, -2.3, 39.98], [-12.51, 1.17, 39.57], [-9.47, -4.64, 38.75], [-12.67, -1.6, 38.3], [-10.02, -1.23, 37.69], [-4.84, -3.54, 36.86], [-4.73, -0.84, 36.25], [-11.89, 0.73, 35.81], [-10.1, -4.2, 34.98], [-14.2, -0.0, 34.57], [-10.18, -1.11, 34.27], [-3.94, -1.52, 33.86], [-12.5, -1.85, 33.04], [-9.3, -4.88, 32.59], [-9.19, -2.18, 31.99], [-13.88, 0.42, 31.08], [-11.14, 0.85, 30.47], [-4.15, -0.76, 30.02], [-11.35, -1.96, 29.14], [-4.56, -3.15, 28.87], [-8.43, -2.08, 28.15], [-12.1, 1.58, 28.01], [-8.92, -4.39, 26.91], [-12.2, -1.27, 26.85], [-9.68, -0.72, 26.02], [-2.08, -0.37, 48.4], [-10.13, -6.98, 47.63], [-8.99, 3.74, 47.44], [-7.33, -1.09, 46.41], [-11.26, 2.98, 46.24], [-7.38, 1.95, 45.65], [-9.37, -7.64, 45.29], [-9.73, 1.23, 44.46], [-6.46, -1.81, 44.05], [-6.37, 0.87, 43.41], [-11.61, 3.19, 42.57], [-8.96, 3.56, 41.96], [-10.08, -7.21, 41.51], [-9.11, 0.79, 40.69], [-2.24, -0.34, 40.28], [-6.26, 0.76, 39.98], [-9.75, 4.24, 39.57], [-6.71, -1.57, 38.75], [-9.91, 1.47, 38.3], [-7.26, 1.84, 37.69], [-2.08, -0.47, 36.86], [-10.25, -6.98, 36.25], [-9.13, 3.8, 35.81], [-7.34, -1.13, 34.98], [-11.44, 3.07, 34.57], [-7.42, 1.96, 34.27], [-9.46, -7.66, 33.86], [-9.74, 1.22, 33.04], [-6.54, -1.81, 32.59], [-6.43, 0.89, 31.99], [-11.1, 3.49, 31.1], [-16.66, -5.28, 30.51], [-9.66, -6.86, 30.0], [-8.6, 1.08, 29.2], [-1.81, -0.08, 28.89], [-5.68, 0.97, 28.28], [-17.62, -4.57, 28.03], [-6.16, -1.3, 26.97], [-9.46, 1.87, 26.93], [-6.84, 2.31, 26.17], [-7.6, -6.5, 48.4], [-7.37, -3.91, 47.63], [-14.51, -2.4, 47.44], [-4.57, 1.98, 46.41], [-16.78, -3.16, 46.24], [-12.9, -4.18, 45.65], [-6.61, -4.57, 45.29], [-15.25, -4.9, 44.46], [-3.7, 1.26, 44.05], [-11.89, -5.26, 43.41], [-17.13, -2.95, 42.57], [-14.48, -2.58, 41.96], [-7.32, -4.14, 41.51], [-14.63, -5.35, 40.69], [-7.76, -6.48, 40.28], [-11.78, -5.37, 39.98], [-15.27, -1.9, 39.57], [-3.95, 1.5, 38.75], [-15.43, -4.67, 38.3], [-12.78, -4.3, 37.69], [-7.6, -6.61, 36.86], [-7.49, -3.91, 36.25], [-14.65, -2.34, 35.81], [-4.58, 1.94, 34.98], [-16.96, -3.07, 34.57], [-12.94, -4.18, 34.27], [-6.7, -4.59, 33.86], [-15.26, -4.91, 33.04], [-3.78, 1.26, 32.59], [-11.95, -5.25, 31.99], [-16.62, -2.64, 31.08], [-13.88, -2.21, 30.47], [-6.95, -3.78, 29.96], [-14.09, -5.05, 29.23], [-7.3, -6.2, 28.86], [-11.15, -5.15, 28.24], [-14.85, -1.51, 28.03], [-11.67, -7.48, 27.06], [-14.97, -4.33, 26.97], [-12.42, -3.88, 26.1]], "relaxed_positions_A": [[-14.5, -2.98, 7.6], [-14.51, -0.15, 8.15], [-12.44, -3.76, 9.3], [-12.43, -0.96, 9.84], [-12.42, -3.7, 12.16], [-12.42, -0.9, 12.7], [-14.49, -4.52, 13.86], [-14.49, -1.73, 14.39], [-14.49, -4.45, 16.7], [-14.49, -1.66, 17.24], [-14.49, -0.68, 18.4], [-12.42, -2.47, 18.96], [-14.53, -0.58, 21.32], [-12.4, -2.4, 21.87], [-12.42, -1.36, 22.93], [-14.46, -3.25, 23.46], [-10.36, -2.98, 7.6], [-10.37, -0.15, 8.15], [-8.3, -3.76, 9.3], [-8.29, -0.96, 9.84], [-8.28, -3.7, 12.16], [-8.28, -0.9, 12.7], [-10.35, -4.52, 13.86], [-10.35, -1.73, 14.39], [-10.35, -4.45, 16.7], [-10.35, -1.66, 17.24], [-10.35, -0.68, 18.4], [-8.28, -2.49, 18.93], [-10.35, -0.63, 21.27], [-8.19, -2.5, 21.74], [-8.21, -1.43, 22.74], [-10.23, -3.21, 23.63], [-12.43, 1.63, 7.6], [-2.09, -0.15, 8.15], [-10.37, 0.84, 9.3], [-10.36, 3.65, 9.84], [-10.35, 0.91, 12.16], [-10.35, 3.7, 12.7], [-12.42, 0.08, 13.86], [-2.07, -1.73, 14.39], [-12.42, 0.15, 16.7], [-2.07, -1.66, 17.24], [-2.07, -0.68, 18.4], [-10.36, 2.13, 18.96], [-2.07, -0.6, 21.35], [-10.39, 2.16, 21.88], [-10.34, 3.14, 22.99], [-12.4, 1.39, 23.7], [-6.22, -2.98, 7.6], [-6.23, -0.15, 8.15], [-4.16, -3.76, 9.3], [-4.15, -0.96, 9.84], [-4.14, -3.7, 12.16], [-4.14, -0.9, 12.7], [-6.21, -4.52, 13.86], [-6.21, -1.73, 14.39], [-6.21, -4.45, 16.7], [-6.21, -1.66, 17.24], [-6.21, -0.68, 18.4], [-4.13, -2.48, 18.95], [-6.09, -0.63, 21.24], [-4.12, -2.48, 21.9], [-4.12, -1.44, 22.96], [-6.24, -3.11, 23.77], [-8.29, 1.63, 7.6], [-16.58, -4.75, 8.15], [-6.23, 0.84, 9.3], [-14.5, -5.56, 9.84], [-6.21, 0.91, 12.16], [-14.49, -5.5, 12.7], [-8.28, 0.08, 13.86], [-8.28, 2.88, 14.39], [-8.28, 0.15, 16.7], [-8.28, 2.95, 17.24], [-16.56, -5.28, 18.4], [-6.21, 2.13, 18.93], [-16.65, -5.2, 21.27], [-6.17, 2.18, 21.7], [-14.5, -5.97, 22.72], [-8.21, 1.27, 23.38], [-4.15, 1.63, 7.6], [-12.44, -4.75, 8.15], [-2.09, 0.84, 9.3], [-10.36, -5.56, 9.84], [-2.07, 0.91, 12.16], [-10.35, -5.5, 12.7], [-4.14, 0.08, 13.86], [-12.42, -6.33, 14.39], [-4.14, 0.15, 16.7], [-12.42, -6.26, 17.24], [-12.42, -5.28, 18.4], [-10.35, -7.09, 18.96], [-12.34, -5.2, 21.25], [-10.33, -7.08, 21.86], [-10.32, -6.02, 22.89], [-4.21, 1.53, 23.73], [-8.29, -7.58, 7.6], [-8.3, -4.75, 8.15], [-16.58, -3.76, 9.3], [-6.22, -5.56, 9.84], [-16.56, -3.7, 12.16], [-6.21, -5.5, 12.7], [-8.28, -9.13, 13.86], [-8.28, -6.33, 14.39], [-8.28, -9.06, 16.7], [-8.28, -6.26, 17.24], [-8.28, -5.28, 18.4], [-16.56, -2.48, 18.95], [-8.25, -5.23, 21.28], [-16.6, -2.46, 21.86], [-6.22, -6.06, 22.95], [-8.32, -7.74, 23.76], [-4.69, -3.34, 48.31], [-4.47, -0.75, 47.53], [-11.61, 0.77, 47.34], [-9.94, -4.06, 46.31], [-13.88, 0.01, 46.15], [-9.99, -1.02, 45.55], [-3.71, -1.41, 45.2], [-12.35, -1.74, 44.37], [-9.07, -4.79, 43.95], [-8.99, -2.1, 43.32], [-14.22, 0.22, 42.47], [-11.57, 0.59, 41.86], [-4.41, -0.98, 41.42], [-11.73, -2.19, 40.59], [-4.86, -3.31, 40.18], [-8.88, -2.21, 39.88], [-12.36, 1.27, 39.47], [-9.33, -4.54, 38.65], [-12.52, -1.51, 38.2], [-9.87, -1.14, 37.6], [-4.7, -3.44, 36.76], [-4.59, -0.74, 36.16], [-11.75, 0.83, 35.71], [-9.95, -4.11, 34.89], [-14.06, 0.09, 34.48], [-10.04, -1.02, 34.17], [-3.8, -1.42, 33.76], [-12.35, -1.75, 32.95], [-9.16, -4.79, 32.49], [-9.05, -2.09, 31.89], [-13.91, 0.42, 31.04], [-11.18, 0.85, 30.39], [-4.16, -0.76, 29.99], [-11.38, -1.97, 29.1], [-4.6, -3.13, 28.81], [-8.44, -2.08, 28.13], [-12.11, 1.58, 27.98], [-8.92, -4.42, 26.92], [-12.2, -1.3, 26.77], [-9.66, -0.75, 25.99], [-1.93, -0.27, 48.31], [-9.99, -6.88, 47.53], [-8.85, 3.84, 47.34], [-7.18, -0.99, 46.31], [-11.12, 3.08, 46.15], [-7.23, 2.05, 45.55], [-9.23, -7.54, 45.2], [-9.59, 1.33, 44.37], [-6.31, -1.72, 43.95], [-6.23, 0.97, 43.32], [-11.46, 3.29, 42.47], [-8.81, 3.66, 41.86], [-9.93, -7.12, 41.42], [-8.97, 0.88, 40.59], [-2.1, -0.24, 40.18], [-6.12, 0.86, 39.88], [-9.6, 4.34, 39.47], [-6.57, -1.47, 38.65], [-9.76, 1.56, 38.2], [-7.11, 1.93, 37.6], [-1.94, -0.37, 36.76], [-10.11, -6.88, 36.16], [-8.99, 3.9, 35.71], [-7.19, -1.04, 34.89], [-11.3, 3.16, 34.48], [-7.28, 2.05, 34.17], [-9.32, -7.56, 33.76], [-9.59, 1.32, 32.95], [-6.4, -1.72, 32.49], [-6.29, 0.98, 31.89], [-11.14, 3.49, 31.06], [-16.71, -5.27, 30.44], [-9.68, -6.85, 29.97], [-8.62, 1.07, 29.18], [-1.85, -0.06, 28.84], [-5.68, 0.97, 28.26], [-17.63, -4.58, 28.01], [-6.16, -1.33, 26.97], [-9.45, 1.85, 26.9], [-6.85, 2.27, 26.14], [-7.45, -6.41, 48.31], [-7.23, -3.82, 47.53], [-14.37, -2.3, 47.34], [-4.42, 2.07, 46.31], [-16.64, -3.06, 46.15], [-12.75, -4.09, 45.55], [-6.47, -4.48, 45.2], [-15.11, -4.81, 44.37], [-3.55, 1.35, 43.95], [-11.75, -5.17, 43.32], [-16.98, -2.85, 42.47], [-14.33, -2.48, 41.86], [-7.17, -4.05, 41.42], [-14.49, -5.26, 40.59], [-7.62, -6.38, 40.18], [-11.64, -5.28, 39.88], [-15.12, -1.8, 39.47], [-3.81, 1.6, 38.65], [-15.28, -4.57, 38.2], [-12.63, -4.21, 37.6], [-7.46, -6.51, 36.76], [-7.35, -3.81, 36.16], [-14.51, -2.24, 35.71], [-4.43, 2.03, 34.89], [-16.82, -2.97, 34.48], [-12.8, -4.09, 34.17], [-6.56, -4.49, 33.76], [-15.11, -4.82, 32.95], [-3.64, 1.35, 32.49], [-11.81, -5.16, 31.89], [-16.65, -2.64, 31.04], [-13.91, -2.2, 30.38], [-6.96, -3.77, 29.94], [-14.1, -5.08, 29.21], [-7.34, -6.19, 28.81], [-11.16, -5.14, 28.21], [-14.87, -1.51, 27.99], [-11.69, -7.5, 27.04], [-14.96, -4.37, 26.95], [-12.41, -3.91, 26.06]], "largest_force_eV_per_A": 0.023}, "notes_on_the_results": {"warnings": ["The joined cell has next to no gap in r²SCAN, so the offsets depend on how the states there are filled.", "The comparison with measurements had no search of the whole zone, and took every spin–orbit shift from r²SCAN, so it doesn't test how the edges of Bi₂S₃ are found here."]}, "run_times": ["structure search with the learned potential PET-MAD and D3 (232 atoms): 558 s on 16 vCPUs (AMD EPYC).", "r²SCAN+rVV10 potentials and edges of a bulk crystal in our DFT code, 2 runs (4 to 20 atoms): 5 to 10 s each on 16 vCPUs (AMD EPYC, Intel Xeon).", "HSE06 band edges of a bulk crystal in our DFT code (4 atoms): 6 s on 16 vCPUs (AMD EPYC).", "HSE06 band edges of a bulk crystal in our DFT code (20 atoms): 10 s on 60 vCPUs (AMD EPYC).", "r²SCAN+rVV10 relaxation of a slab in our DFT code, 3 runs (112 to 232 atoms): 113 to 1,967 s each on 16 vCPUs (Intel Xeon).", "r²SCAN+rVV10 single point of a slab in our DFT code, 3 runs (112 to 232 atoms): 155 to 709 s each on 16 vCPUs (Intel Xeon).", "HSE06 band edges of RbO, at listed points and over the zone, in our DFT code (4 atoms): 9 s on 16 vCPUs (AMD EPYC).", "HSE06 band edges of Bi₂S₃, at listed points and over the zone, in our DFT code (20 atoms): 26 s on 16 vCPUs (AMD EPYC).", "HSE06 band edges of Bi₂S₃ over the zone, without and with spin–orbit coupling, each started from r²SCAN, in our DFT code (20 atoms): 191 s on 16 vCPUs (Intel Xeon)."]}